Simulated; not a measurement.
{"formula": "Cm2S3", "space_group": "Pnma", "property": "magnetic ground state among collinear orders", "method": {"name": "r²SCAN", "program": "dft", "known_error": "On compounds of Ce, Yb and the actinides in our tests, it told rightly whether a magnet has a net moment or is an antiferromagnet in 29 of 41, and gave moments to 30 of 43 that have no magnetic order."}, "notes": ["The moments are spins alone, and a site's is that within a sphere whose radius is about 0.4 of its atom's shortest bond.", "A label such as Cm1 counts that element's sites, in the structure's order.", "The values with spin–orbit coupling rest on a further run, with no atom moved and the spins started along c. All the others leave it out.", "Nearly all the compounds of Cm from which the hull is built are copies of like elements' compounds, so a missing competing phase is likelier than usual.", "With spin–orbit coupling a gap in r²SCAN is usually too narrow, so it needn't be nearer the real one than the gap without."], "caution": "Some of these results are doubtful; see the notes after them.", "values": {"magnetic_order": "antiferromagnetic", "kind_of_order_is_decided_in_this_method": true, "net_moment_μB_per_formula_unit": 0.0, "site_moments_μB": {"Cm1": [6.69, -6.69], "Cm2": [6.75, -6.75]}, "with_spin_orbit": {"sizes_of_spin_moments_μB": {"Cm": 6.55}}, "without_it_on_the_same_k_points": {"sizes_of_spin_moments_μB": {"Cm": 6.72}}, "list_of_orders": [{"order": "the ground state's order (spins opposed in none of the Cm1–Cm2 pairs at 3.94 Å, all at 4.01 Å, none at 5.59 Å, all of the Cm1–Cm1 pairs at 5.60 Å and all of the Cm1–Cm2 pairs at 5.64 Å)", "energy_meV_per_magnetic_atom": -11.7}, {"order": "spins opposed in all of the Cm1–Cm2 pairs at 3.94 Å, all at 4.01 Å, all at 5.59 Å, none of the Cm1–Cm1 pairs at 5.60 Å and all of the Cm1–Cm2 pairs at 5.64 Å", "energy_meV_per_magnetic_atom": -9.8}, {"order": "spins opposed in 1/4 of the Cm1–Cm2 pairs at 3.94 Å, 3/4 at 4.01 Å, 1/4 at 5.59 Å, all of the Cm1–Cm1 pairs at 5.60 Å and 3/4 of the Cm1–Cm2 pairs at 5.64 Å", "energy_meV_per_magnetic_atom": -9.2}, {"order": "parallel spins", "energy_meV_per_magnetic_atom": 0}]}, "structure": {"cell": {"a": 10.853, "b": 3.968, "c": 10.662}, "sites": [["Cm", "4c", 0.0094, 0.25, 0.186], ["Cm", "4c", 0.1912, 0.25, 0.5055], ["S", "4c", 0.1196, 0.25, 0.9442], ["S", "4c", 0.2726, 0.25, 0.197], ["S", "4c", 0.4536, 0.25, 0.873]], "relaxed_in": "r²SCAN", "starting_structure": "a guess, made by putting other elements into another crystal's structure, with its cell estimated from like compounds, by learned potentials and a fit to DFT's volumes"}, "ground_state": {"method": "r²SCAN", "program": "dft", "energy_above_hull_meV_per_atom": 0}, "notes_on_the_results": {"notes": ["By their coarse meshes of k-points, the list's energies can be several meV off.", "Spins are parallel out to 3.97 Å, and opposed in all of the Cm1–Cm2 pairs at 4.01 Å and in none at 4.27 Å. The pairs that S bridges at over 140° are Cm–S–Cm at 5.59 Å (154 to 156°), 1/3 opposed; and Cm–S–Cm at 5.64 Å (160°), all opposed.", "This is the lowest state found from 48 collinear starts. The list's distances and energies, per Cm, are from rougher runs with fewer k-points, on the structure relaxed from parallel spins. With the full k-points, and relaxed only where that promised a gain, this state lies 11.7 meV per Cm below parallel spins. Relaxing this order promised next to no gain, so its structure is the one to which the parallel start relaxed. The list leaves out further states, from −8.9 up.", "At its size, the gap in r²SCAN is typically 20 to 40% too narrow, by our tests, and can be under half the real one."]}}